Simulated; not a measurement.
{"formula": "ScCuGe2", "space_group": "Cmcm", "property": "plasma frequency and Fermi velocity", "method": {"name": "r²SCAN", "program": "The DFT code and BoltzTraP2 26.3.1", "known_error": "In our tests on 28 metals, its plasma frequencies missed the measured ones by 13% in the median and were mostly too high, most of all in the magnets Fe and FeSn, at 1.7 and 2.6 times the measured."}, "notes": ["BoltzTraP2 interpolated the bands from 1850 irreducible k-points. The sums over the Fermi surface are at 300 K, without spin–orbit coupling. The plasma frequency is Drude's, unscreened. All electrons are taken to have one mean free path λ, which isn't calculated. Correlations that make electrons heavier are left out."], "structure": {"cell": {"a": 3.785, "b": 17.053, "c": 4.211}, "sites": [["Sc", "4c", 0, 0.0983, 0.25], ["Cu", "4c", 0, 0.3312, 0.25], ["Ge", "4c", 0, 0.4644, 0.25], ["Ge", "4c", 0, 0.7428, 0.25]], "relaxed_in": "r²SCAN", "starting_structure": "a guess, made by putting other elements into a known structure and scaling its cell"}, "values": {"plasma_frequency_eV": 4.16, "rms_fermi_velocity_1e5_m_per_s": 5.97, "resistivity_times_mean_free_path_1e-16_ohm_m2": 18.4, "lowest_plasma_frequency_eV": 2.79, "highest_plasma_frequency_eV": 5.28, "resistivity_times_mean_free_path_along_best_axis_1e-16_ohm_m2": 12.2, "resistivity_times_mean_free_path_along_worst_axis_1e-16_ohm_m2": 33.6}, "ground_state": {"method": "r²SCAN", "program": "dft", "energy_above_hull_meV_per_atom": 180, "magnetic_order": "none"}, "notes_on_the_results": {"notes": ["The plasma frequency is 5.28 eV along c, 4.03 along a and 2.79 along b, with a root mean square of 4.16. On their own k-mesh, these sums have 0.32 states per eV and atom at the Fermi level.", "The resistivity times λ is 12.2 × 10⁻¹⁶ Ω m² along c, 19.5 along a and 33.6 along b, with a harmonic mean of 18.4."]}, "run_times": {"this_property": ["r²SCAN single point with band energies (8 atoms, 384 k-points, bands at 108 k-points): 19 s on 4 vCPUs (AMD EPYC).", "r²SCAN single point with band energies, 7 runs (8 atoms, 384 k-points): from 11 s (bands at 292 k-points) to 22 s (bands at 925 k-points) on 16 vCPUs (AMD EPYC), summing to 1.8 min.", "BoltzTraP2, band interpolation and Boltzmann transport, 4 runs (8 atoms, 5 bands): from 5 s (108 irreducible k-points) to 18 s (1,850 irreducible k-points) on 4 vCPUs, summing to 35 s.", "Together these used 33 vCPU-minutes."]}}